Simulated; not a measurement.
{"film": "amorphous In–Ga–Zn oxide (In:Ga:Zn = 1:2:1)", "defect": "two H in an oxygen vacancy", "series": "Pairs of H in oxygen vacancies in amorphous In–Ga–Zn oxide (In:Ga:Zn = 1:2:1), from site to site", "method": "Plane-wave PAW DFT in our DFT code, at the one k-point (¼, ¼, ¼) and at the film's own fixed lattice. r²SCAN found the structures, with the middle of a smooth cutoff at 330 eV in the searches and then at 540 eV. HSE06, DD-PBE0 and HISS are single points at those structures, at 510 eV. DD-PBE0 has 1/ε∞ = 0.287 of exact exchange, by the film's calculated ε∞, and HISS is a double range-separated hybrid. An even number of electrons was relaxed without spin, and then tested for a lower magnetic state in r²SCAN, but in the hybrids only at saddles with a narrow gap. \"HSE06, relaxed\" is no single point, but has each structure converged again in HSE06. At each charge DFT relaxed starting structures about the site, and for a full shell that stayed there a learned potential proposed more. The lowest form at the site was taken, which needn't be the lowest in the cell. Where hops were searched, it then settled, step by step, into any lower minimum that it reaches with its electrons kept, either over less than 0.2 eV or, if that minimum is no hop away, by a way no higher than its lowest hop. Values are for the settled form unless they say otherwise. At charge 0 only forms with both H on metals were searched, and others may lie lower. At +2, which was searched less widely, the pair is H₂, or one H on metal with a hydroxyl near it. A hop moves an O or H by over 1.5 Å to another site, or changes what an H is bonded to. It keeps any trapped electrons at every minimum and saddle on its way, and in r²SCAN has a barrier back of at least 0.15 eV. Its barrier is r²SCAN's highest saddle over the start, with no zero-point energy or correction for images. Where it has several, those within 0.1 eV of that one were tested too, and some lower ones, as where its prefactor is large. Its rate adds the waiting time over any of them that lengthens the wait by a quarter or more in some method. An untested one may still be the slowest. A rate is along that one way, and counts no time in any minimum but the start. A hop's end may fall further. A single hop may be undone, so these aren't the activation energies of diffusion. Climbing-image nudged elastic bands (NEBs) ran towards the likeliest neighbouring minima. A saddle was sought at each hump, and any that converged was relaxed down both sides, until saddles, or NEBs with no hump, joined the two ends, or a few rounds had run. The lowest hops found are given, with each sort of end in turn. Rates are from harmonic transition-state theory with quantum modes and no thermal expansion, times Skodje and Truhlar's tunnelling factor for a parabolic barrier. A prefactor is one saddle's rate divided by exp(−barrier/kT), so it includes the zero-point energy, which the barrier leaves out. Every method's rate has r²SCAN's prefactor, in which any other mode within 15 cm⁻¹ of zero counts as 15. The modes are the whole cell's, at the lower cutoff. Structures and charges are r²SCAN's. In, Ga and Zn count as bonded to O within 2.65, 2.35 and 2.5 Å, and to H within 2.45, 2.2 and 2.25. A bond to O is broken or made if it passes that by 0.15 Å on both sides. Coordinates are in Å from the O, the vacant site, the H or the middle of two H.", "film's_making": "The film is modelled by 8 cubic, periodic and stoichiometric cells of 171 atoms, with no surface and no hydrogen of their own. A learned potential cooled each from a melt, at 10 K/ps from 1,900 to 700 K, at no pressure. r²SCAN relaxed the cells to zero pressure, though a cube keeps a shear stress of about 1 GPa, and aged them: it put a vacancy (neutral, and +2) or a proton at each O, or a hydride beside each metal atom, relaxed, undid that and relaxed again, and kept any form that was over 0.04 eV lower with no O–O or metal–metal bond. A wider search can still find lower ones. A sputtered or ALD film isn't made so, and its structure may differ.", "known_errors": "At 34 sites r²SCAN's search was repeated with twice the effort and another seed. Of their 50 lowest barriers, 37 stayed within 0.05 eV. The rest moved by a median of 24%, and three several-fold, mostly as the defect began in another form. At the full cutoff and with opposite finite differences, 12 hops' r²SCAN prefactors moved by 0.08 of a decade (root mean square; 20%), but the harmonic approximation itself wasn't tested. Converged again in cells eight times as large, in r²SCAN at the lower cutoff, 61 barriers moved by 0.10 eV (root mean square; 12% of their mean), and most where the defect rearranges the film widely. Nine more had saddles whose filled level lay over r²SCAN's conduction edge or within 0.3 eV of it, and at least four of those ionised. Even with their electrons kept at the defect, the nine fell by 25% on average (17% in HSE06 at those structures), and two by over 75%. At the same structures, 31 r²SCAN barriers differed in VASP by 0.05 eV (root mean square; 6%). Against the RPA at the same structures, 36 barriers of defects with H were on average 12% lower in r²SCAN, and 7 to 8% in HSE06 and DD-PBE0, while HISS's scattered by 12%. For 24 of bare vacancies, the root mean square difference was 5% in HSE06 and DD-PBE0, 10% in r²SCAN and 14% in HISS.", "lab_check": "We found no measured barrier or rate that is known to be this defect's, so these values are unchecked. Models of films' anneals and transistors' drift that were built on like calculations have missed their tests against measurements.", "cell": {"atoms": "In18 Ga36 Zn18 O99", "side_Å": 12.86, "film's_density_g/cm³": 5.66}, "site": "cell 1, site 132 (InGa2Zn), an O that was chosen at random, apart from its cell's others", "charges": [{"charge": "0", "start": {"vacant_O_site_in_the_perfect_film": {"its_metals_(and_how_many_O_each_has)": "Ga at 1.84 Å (4 O), Ga at 1.93 Å (5 O), In at 2.10 Å (5 O), Zn at 2.30 Å (5 O)", "Bader_charge_e": -1.32, "electron's_potential_energy_over_the_mean_at_O_eV": -0.26}, "hydrogen_is": "two H on metals", "hydrogen": [{"nearest_O_Å": 2.571, "its_metals": "Ga at 1.55 Å (3 O)", "other_H_Å": 2.359, "Bader_charge_e": -0.43}, {"nearest_O_Å": 2.456, "its_metals": "Ga at 1.60 Å (3 O), In at 1.91 Å (4 O)", "other_H_Å": 2.359, "Bader_charge_e": -0.46}]}, "search": "31 relaxations at neighbouring places, 21 NEBs and 29 saddles", "ionising": "It can give electrons to the conduction band, as it becomes one H on metal and a hydroxyl. In r²SCAN the lowest such way found has its top 1.98 eV over the start. That is only an upper bound, and has no rate, since the band lies well over its true edge at this k-point.", "hops": [{"hop": "from two H on metals to one H on metal and a hydroxyl", "saddles_on_the_way": 1, "H_moves_Å": [1.55, 2.67], "film's_change": {"furthest_move": "In by 0.37 Å"}, "saddle": {"its_unstable_mode_moves_most": "H", "hydrogen": [{"nearest_O_Å": 2.481, "its_metals": "Ga at 1.61 Å (3 O)", "other_H_Å": 1.046, "Bader_charge_e": -0.28}, {"nearest_O_Å": 2.544, "its_metals": "Ga at 1.78 Å (3 O), In at 2.02 Å (4 O)", "other_H_Å": 1.046, "Bader_charge_e": -0.13}], "atoms_within_3.5_Å_of_the_moving_H_xyz": "H 0.00 0.00 0.00; H -0.83 -0.36 0.53; Ga 1.73 -0.03 0.42; In 0.35 -0.33 -1.96; Ga -1.91 0.80 0.82; O 1.35 0.94 1.94; O -0.27 -2.29 -1.31; O -1.49 2.31 -0.07; O 2.01 -1.85 0.44; O -1.69 -0.05 -2.41; Zn 0.22 2.81 -1.14; O -0.91 -1.25 2.85; O 0.35 1.72 -2.79; O -3.40 -0.10 0.16; O -1.81 1.30 2.59; Zn 0.71 -0.07 3.39", "imaginary_wavenumber_cm⁻¹": 536}, "end": {"hydrogen_is": "one H on metal and a hydroxyl", "hydrogen": [{"nearest_O_Å": 0.991, "next_O_Å": 2.48, "between_those_O_Å": 2.76, "nearest_O's_metals": "Ga at 1.88 Å (4 O), Ga at 2.07 Å (5 O), Zn at 2.40 Å (5 O)", "other_H_Å": 1.392, "Bader_charge_e": 0.56}, {"nearest_O_Å": 2.384, "its_metals": "Ga at 1.56 Å (3 O)", "other_H_Å": 1.392, "Bader_charge_e": -0.45}], "trapped_electrons": {"of_the_highest_filled_level": "Ga with 3 O has 21% (and gains 0.66 e), In with 4 O has 16% (and gains 0.50 e)", "closest_of_those_metals": "Ga–In at 2.53 Å, against 3.24 in the perfect film"}}, "end_over_the_start_eV": {"r²SCAN": -0.26, "HSE06": -0.37, "DD-PBE0": -0.36, "HISS": -0.32, "HSE06, relaxed": -0.37}, "barrier_eV": {"r²SCAN": 1.09, "HSE06": 1.14, "DD-PBE0": 1.19, "HISS": 1.3, "HSE06, relaxed": 1.15}, "barrier's_range_across_methods": {"eV": 0.2, "percent_of_their_mean": 17}, "zero-point_change_eV": -0.06, "rates": {"100 °C": {"prefactor_THz": 16.0, "log10_of_the_rate_per_second": {"r²SCAN": -1.5, "HSE06": -2.2, "DD-PBE0": -2.8, "HISS": -4.3, "HSE06, relaxed": -2.3}, "range_in_decades": 2.8, "H's_rate_over_D's": 2.0}, "250 °C": {"prefactor_THz": 10.0, "log10_of_the_rate_per_second": {"r²SCAN": 2.5, "HSE06": 2.0, "DD-PBE0": 1.6, "HISS": 0.5, "HSE06, relaxed": 2.0}, "range_in_decades": 2.0, "H's_rate_over_D's": 1.7}, "400 °C": {"prefactor_THz": 8.2, "log10_of_the_rate_per_second": {"r²SCAN": 4.7, "HSE06": 4.4, "DD-PBE0": 4.0, "HISS": 3.2, "HSE06, relaxed": 4.3}, "range_in_decades": 1.5, "H's_rate_over_D's": 1.5}}}, {"hop": "from two H on metals to one H on metal and a hydroxyl", "saddles_on_the_way": 1, "H_moves_Å": [0.24, 1.91], "film's_change": {"furthest_move": "In by 0.60 Å", "move_over_0.5_Å": "1 In", "bonds_broken": "1 In–O", "bonds_made": "1 In–O and 1 Zn–O"}, "saddle": {"its_unstable_mode_moves_most": "H", "hydrogen": [{"nearest_O_Å": 2.617, "its_metals": "Ga at 1.56 Å (3 O), In at 2.28 Å (4 O)", "other_H_Å": 2.997, "Bader_charge_e": -0.43}, {"nearest_O_Å": 1.398, "next_O_Å": 2.42, "between_those_O_Å": 2.92, "nearest_O's_metals": "Ga at 1.94 Å (5 O), Zn at 2.12 Å (4 O), In at 2.33 Å (5 O)", "its_metals": "Ga at 1.80 Å (3 O), Zn at 2.17 Å (4 O)", "other_H_Å": 2.997, "Bader_charge_e": 0.04}], "atoms_within_3.5_Å_of_the_moving_H_xyz": "H 0.00 0.00 0.00; O 0.45 1.32 -0.14; Ga 0.14 -1.43 1.08; Zn -1.62 1.32 -0.59; O 1.98 -0.83 1.13; In -1.34 -1.82 -1.13; O -1.37 0.19 -2.15; In 2.48 0.35 -0.77; O -0.27 -0.56 2.64; Zn 1.37 0.40 2.63; H -2.20 -1.79 0.98; Ga 1.36 2.79 0.72; O -3.18 0.79 0.61; Zn 0.07 0.56 -3.38; O 0.35 -3.26 1.10; O 0.30 -2.86 -1.95", "imaginary_wavenumber_cm⁻¹": 1288}, "end": {"hydrogen_is": "one H on metal and a hydroxyl", "hydrogen": [{"nearest_O_Å": 2.604, "its_metals": "Ga at 1.53 Å (3 O)", "other_H_Å": 4.07, "Bader_charge_e": -0.4}, {"nearest_O_Å": 0.968, "next_O_Å": 2.1, "between_those_O_Å": 2.99, "nearest_O's_metals": "Ga at 1.91 Å (5 O), Zn at 2.12 Å (4 O)", "other_H_Å": 4.07, "Bader_charge_e": 0.55}], "trapped_electrons": {"of_the_highest_filled_level": "Ga with 3 O has 20% (and gains 0.70 e), In with 4 O has 14% (and gains 0.47 e)", "closest_of_those_metals": "Ga–In at 2.53 Å, against 3.24 in the perfect film"}}, "end_over_the_start_eV": {"r²SCAN": 0.14, "HSE06": 0.01, "DD-PBE0": 0.02, "HISS": 0.02, "HSE06, relaxed": 0.01}, "barrier_eV": {"r²SCAN": 1.12, "HSE06": 1.16, "DD-PBE0": 1.21, "HISS": 1.34, "HSE06, relaxed": 1.16}, "barrier's_range_across_methods": {"eV": 0.23, "percent_of_their_mean": 19}, "zero-point_change_eV": -0.09, "rates": {"100 °C": {"prefactor_THz": 210.0, "log10_of_the_rate_per_second": {"r²SCAN": -0.8, "HSE06": -1.3, "DD-PBE0": -2.0, "HISS": -3.8, "HSE06, relaxed": -1.3}, "range_in_decades": 3.1, "H's_rate_over_D's": 5.1}, "250 °C": {"prefactor_THz": 54.0, "log10_of_the_rate_per_second": {"r²SCAN": 3.0, "HSE06": 2.6, "DD-PBE0": 2.1, "HISS": 0.8, "HSE06, relaxed": 2.6}, "range_in_decades": 2.2, "H's_rate_over_D's": 2.6}, "400 °C": {"prefactor_THz": 32.0, "log10_of_the_rate_per_second": {"r²SCAN": 5.1, "HSE06": 4.8, "DD-PBE0": 4.5, "HISS": 3.4, "HSE06, relaxed": 4.8}, "range_in_decades": 1.7, "H's_rate_over_D's": 2.0}}}, {"hop": "from two H on metals to H₂", "saddles_on_the_way": 2, "H_moves_Å": [2.72, 2.04], "film's_change": {"furthest_move": "Ga by 1.32 Å", "move_over_0.5_Å": "2 Ga, 2 O and 2 Zn", "bonds_broken": "2 Zn–O", "bonds_made": "2 Ga–O and 3 Zn–O"}, "saddle": {"its_unstable_mode_moves_most": "H", "hydrogen": [{"nearest_O_Å": 2.489, "its_metals": "Ga at 1.67 Å (3 O)", "other_H_Å": 0.889, "Bader_charge_e": -0.27}, {"nearest_O_Å": 2.492, "its_metals": "Ga at 1.99 Å (3 O), In at 2.09 Å (4 O)", "other_H_Å": 0.889, "Bader_charge_e": 0.01}], "atoms_within_3.5_Å_of_the_moving_H_xyz": "H 0.00 0.00 0.00; H -0.77 0.43 0.09; Ga 1.78 -0.73 0.49; In 0.44 -1.01 -1.77; Ga -2.12 0.48 1.07; O 1.45 0.23 2.02; O -1.57 -0.71 -2.30; O 0.45 1.05 -2.77; Zn 0.57 2.51 -1.54; O -0.28 -2.95 -1.10; O -1.61 0.58 2.81; O -2.15 2.31 0.95; O -3.22 -0.78 0.31; O 2.04 -2.58 0.53; O 2.32 2.37 -0.81", "imaginary_wavenumber_cm⁻¹": 244}, "end": {"hydrogen_is": "H₂", "hydrogen": [{"nearest_O_Å": 1.908, "its_metals": "Zn at 2.14 Å (3 O)", "other_H_Å": 0.758, "Bader_charge_e": 0.06}, {"nearest_O_Å": 2.388, "its_metals": "Zn at 2.06 Å (3 O)", "other_H_Å": 0.758, "Bader_charge_e": -0.08}], "trapped_electrons": {"of_the_highest_filled_level": "Ga with 3 O has 20% (and gains 0.61 e), In with 4 O has 18% (and gains 0.55 e)", "closest_of_those_metals": "Ga–In at 2.50 Å, against 3.24 in the perfect film"}}, "end_over_the_start_eV": {"r²SCAN": 0.31, "HSE06": 0.3, "DD-PBE0": 0.32, "HISS": 0.43, "HSE06, relaxed": 0.3}, "barrier_eV": {"r²SCAN": 1.22, "HSE06": 1.28, "DD-PBE0": 1.33, "HISS": 1.45, "HSE06, relaxed": 1.29}, "barrier's_range_across_methods": {"eV": 0.23, "percent_of_their_mean": 18}, "zero-point_change_eV": -0.05, "rates": {"100 °C": {"prefactor_THz": 35.0, "log10_of_the_rate_per_second": {"r²SCAN": -2.9, "HSE06": -3.8, "DD-PBE0": -4.4, "HISS": -6.1, "HSE06, relaxed": -3.8}, "range_in_decades": 3.1, "H's_rate_over_D's": 1.5}, "250 °C": {"prefactor_THz": 27.0, "log10_of_the_rate_per_second": {"r²SCAN": 1.7, "HSE06": 1.1, "DD-PBE0": 0.7, "HISS": -0.5, "HSE06, relaxed": 1.0}, "range_in_decades": 2.2, "H's_rate_over_D's": 1.3}, "400 °C": {"prefactor_THz": 24.0, "log10_of_the_rate_per_second": {"r²SCAN": 4.3, "HSE06": 3.8, "DD-PBE0": 3.5, "HISS": 2.5, "HSE06, relaxed": 3.8}, "range_in_decades": 1.7, "H's_rate_over_D's": 1.3}}}]}], "note_on_the_runs": "A run of rough relaxations has up to four, with the time of all and the steps of the longest.", "run_times": ["rough r²SCAN relaxations of a search, in our DFT code, 8 runs (172 atoms): 369 to 717 s each on 8 vCPUs (AMD EPYC).", "rough r²SCAN bands, with their saddles and descents, in our DFT code, 21 runs (172 atoms): 143 to 2,783 s each on 8 vCPUs (AMD EPYC).", "r²SCAN saddle search and single point, in our DFT code, 4 runs (172 atoms): 253 to 301 s each on 8 vCPUs (AMD EPYC).", "single points in HSE06, DD-PBE0, HISS, with the search for lower states, in our DFT code, 6 runs (172 atoms): 43 to 58 s each on one H200.", "HSE06 saddle search and single point, in our DFT code, 3 runs (172 atoms): 27 to 36 s each on one H200.", "r²SCAN relaxation and single point, in our DFT code, 3 runs (172 atoms): 209 to 267 s each on 8 vCPUs (AMD EPYC).", "HSE06 relaxation and single point, in our DFT code, 3 runs (172 atoms): 24 to 29 s each on one H200.", "the whole cell's rough r²SCAN force constants, by finite differences, in our DFT code, 4 runs (172 atoms): 187 to 205 s each on one H200."]}